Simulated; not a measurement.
{"reaction": "TaCp(CO)4 + AlCl3 → TaCl(CO)4 + AlCpCl2", "what": "Exchange of ligands in the gas: Cp on Ta changes places with Cl on the Al of AlCl3.", "abbreviations": {"Cp": "cyclopentadienyl, C5H5"}, "about": "One reaction of two uncharged molecules in the gas. The first is a precursor for atomic layer or chemical vapour deposition, a fragment of one or the product of its earlier exchanges, and the other a co-reactant, etchant, by-product or radical that it may meet. Such reactions run where doses overlap, and are only analogues of those on a surface. The reaction was listed by rule, so the same pair may react faster in another way, and its molecules may never have been made. Each is taken as a monomer, though some, such as BH3 and many of Al's, dimerise. Formulas show which atoms are joined, and no multiple bonds.", "method": {"program": "PySCF 2.15.1, in Gaussian basis sets with density fitting. Elements beyond Kr have scalar-relativistic core potentials, and lighter ones no relativity.", "search": "The learned potential OrbMol-v2 searched each molecule's shapes, conformers and spins. It sought the path from random guesses with the bonds half made, and by drawing the free molecules together, and followed each saddle down on both sides. Isomers of one complex are taken to interconvert freely.", "structures": "The lowest few forms of each molecule and the lowest path's saddles were relaxed in ωB97X-D3(BJ), in def2-TZVP with def2-SVP on C and H. So were that path's intermediates, and the reactants' complex and the deepest one where the potential binds them by over 34 kJ/mol, in one whole spin. That functional also gave the harmonic vibrations (by finite differences), the dipoles, the Mayer bond orders and the Hirshfeld charges, whose free atoms are spherical, spin-restricted Hartree–Fock ones.", "energies": "Single points on those structures in def2-TZVPD, with no counterpoise correction. ωB97M-V is the main method, and each molecule has the spin that is lowest in it. Open shells are unrestricted, and so is a singlet saddle, pair's complex or molecule with a partly filled d shell, where ωB97X-D3(BJ) finds that lower. Those states were tested for stability only in that functional, from which the others start. The d⁰ molecules of Cr, Ru and Os were tested too, unless a doubt says otherwise, but are taken as open shells only where all four functionals prefer that by 8 kJ/mol or more, since exact exchange favours it. Other singlet molecules are restricted and untested. r²SCAN has no exact exchange, and usually puts barriers too low. Spin–orbit coupling is left out, but for the levels of free O, OH and halogen atoms, which are from separate first-order PBE0 runs in our DFT code.", "thermal_terms": "Ideal gases at 1 bar, of rigid rotors with unscaled harmonic vibrations, each in one conformer. The entropy of modes under about 100 cm⁻¹ is damped by Grimme's formula. All the methods share these terms.", "rates": "Transition-state theory from the free reactants over each saddle, with Eckart's tunnelling. That is in series with their meeting, as hard spheres 5 Å across, and with the products' parting, by detailed balance with such a meeting (or for a single product, with its falling apart at kT/h). They're forward rates, in the limit of high pressure, with any complex in a steady state. An error of 10 kJ/mol changes one eightfold at 300 °C. The shared entropies' error can be tenfold too, and isn't in the spread."}, "known_errors": ["Against measurements on small molecules, ωB97M-V missed three of our five marks. Its reaction enthalpies are off by 7 kJ/mol on average (8%) in 27 cases with no transition metal, which passed, and by 20 (24%) in 14 with one, which missed. Its 16 rates of abstraction are off threefold on average, which passed. Its 12 other rates are off twentyfold, and their changes between like cases by 106%, which missed. The worst are its only two of transition metals: Ti(NMe2)4 with NH3 is ten million times too slow, for no known reason, and Fe(CO)4 with H2, which changes spin, 20,000 times too fast. Its 20 activation energies are off by 7 kJ/mol (42%), which missed. In that order CCSD(T), which lacks that Ti case, is off by 6%, 16%, elevenfold, eightfold and 21%. Four more cases have no calculated rate. Nearly all the rates are of silanes and germanes, and none is of Mo, W, Ru, Rh or Ir, nor of an exchange between centres, a silylation, an addition to an oxo or a transfer of O.", "In 47 random cases with a rate, most of them small, a separate search from other random starts gave one over ten times higher in 1 (2%), by 300,000 times, and over ten times lower in 2.", "DFT refines only the potential's lowest saddle for a stage, unless that fails. "], "molecules": {"TaCp(CO)4": {"spin": "singlet", "reacting_bonds": ["Ta–C 2.39 Å, order 0.40; summed over that group's 5 donor atoms, 1.89"], "charges_e": ["Ta +0.17"], "dipole_D": 4.14, "symmetry_number": 1}, "AlCl3": {"spin": "singlet", "reacting_bonds": ["Al–Cl 2.07 Å, order 1.27"], "charges_e": ["Al +0.54"], "dipole_D": 0.0, "symmetry_number": 6}, "TaCl(CO)4": {"spin": "singlet", "reacting_bonds": ["Ta–Cl 2.32 Å, order 1.09"], "charges_e": ["Ta +0.32"], "dipole_D": 0.21, "symmetry_number": 4}, "AlCpCl2": {"spin": "singlet", "reacting_bonds": ["Al–C 2.19 Å, order 0.47; summed over that group's 5 donor atoms, 2.18"], "charges_e": ["Al +0.46"], "dipole_D": 4.17, "symmetry_number": 1}}, "reaction_enthalpy_at_298_K_kJ_mol": {"ωB97M-V": 146.3, "PW6B95-D3(BJ)": 138.9, "PBE0-D3(BJ)": 135.2, "r²SCAN-D4": 130.8, "range": "15.5 kJ/mol, 11% of their mean size", "signs": "agree"}, "of_which_zero_point_kJ_mol": -0.9, "reaction_entropy_at_298_K_J_mol_K": 16.1, "ωB97M-V_reaction_free_energy_at_1_bar_kJ_mol": {"100 °C": 140.2, "200 °C": 138.5, "300 °C": 136.7, "400 °C": 135.0}, "paths": [{"whole_spin": "singlet", "tries": 64, "path": "The lowest found. A lower one may exist.", "stages": [{"saddle_between": "the reactants' complex and an intermediate with both the old and the new bonds, by descents on the potential, whose saddle is like this one", "imaginary_mode_cm-1": "115i", "enthalpy_over_the_free_reactants_at_298_K_kJ_mol": {"ωB97M-V": 63.6, "PW6B95-D3(BJ)": 55.8, "PBE0-D3(BJ)": 55.3, "r²SCAN-D4": 56.3, "range": "8.3 kJ/mol, 14% of their mean size", "signs": "agree"}, "of_which_zero_point_kJ_mol": 0.5, "entropy_at_298_K_J_mol_K": -194.0, "parting": ["Ta–C 2.45 Å, order 0.34; summed over that group's 5 donor atoms, 1.23", "Al–Cl 2.15 Å, order 0.95"], "forming": ["Ta–Cl 3.01 Å, order 0.26", "Al–C 2.08 Å, order 0.58; summed over that group's 5 donor atoms, 0.64"], "charge_on_the_first_reactants_atoms_e": 0.24, "structure_Å": "Ta 0.00 0.00 0.00; C 0.74 0.82 2.65; H 1.12 0.87 3.69; C 1.69 1.15 1.58; H 2.72 0.81 1.54; C 1.09 2.07 0.73; H 1.57 2.58 -0.11; C -0.28 2.27 1.16; H -1.01 2.94 0.69; C -0.46 1.57 2.34; H -1.38 1.55 2.94; C 1.49 0.10 -1.40; O 2.33 0.17 -2.18; C -0.62 1.03 -1.64; O -0.97 1.64 -2.55; C 0.50 -1.96 -0.55; O 0.77 -3.02 -0.89; C -1.71 -0.95 -0.79; O -2.63 -1.42 -1.28; Al 0.35 -1.16 3.18; Cl 0.09 -1.20 5.27; Cl -1.50 -1.51 2.13; Cl 1.95 -2.31 2.40"}, {"no_barrier": "On the potential the free products can fall together into an intermediate with both the old and the new bonds with no barrier. ωB97X-D3(BJ) single points at 21 places on that approach, from +13 to -145 kJ/mol over those molecules in their lowest spins, show none over 4 kJ/mol, though one between two of them wouldn't show, and that functional and basis tend to bind more than ωB97M-V does."}], "lowest_complexes_found": [{"what": "the reactants' complex", "enthalpy_over_the_free_reactants_at_298_K_kJ_mol": {"ωB97M-V": -79.6, "PW6B95-D3(BJ)": -76.9, "PBE0-D3(BJ)": -75.9, "r²SCAN-D4": -76.2, "range": "3.7 kJ/mol, 5% of their mean size", "signs": "agree"}, "entropy_at_298_K_J_mol_K": -177.9, "parting": ["Ta–C 2.39 Å, order 0.40; summed over that group's 5 donor atoms, 1.99", "Al–Cl 2.12 Å, order 1.09"], "forming": ["Ta–Cl 4.32 Å, order 0.03", "Al–C 4.20 Å, order 0.00"], "other_bonds_between_the_two": ["O–Al 1.93 Å, order 0.56"], "charge_on_the_first_reactants_atoms_e": 0.3}, {"what": "an intermediate with both the old and the new bonds", "enthalpy_over_the_free_reactants_at_298_K_kJ_mol": {"ωB97M-V": 16.2, "PW6B95-D3(BJ)": 7.3, "PBE0-D3(BJ)": 4.5, "r²SCAN-D4": 6.1, "range": "11.7 kJ/mol, 137% of their mean size", "signs": "agree"}, "entropy_at_298_K_J_mol_K": -185.4, "parting": ["Ta–C 2.70 Å, order 0.30; summed over that group's 5 donor atoms, 0.48", "Al–Cl 2.19 Å, order 0.88"], "forming": ["Ta–Cl 2.60 Å, order 0.41", "Al–C 1.99 Å, order 0.78; summed over that group's 5 donor atoms, 1.09"], "other_bonds_between_the_two": ["Ta–Cl 2.67 Å, order 0.35"], "charge_on_the_first_reactants_atoms_e": 0.01}]}], "rates": {"°C": [100, 200, 300, 400], "log10_rate_constant_cm3_per_molecule_and_s": {"ωB97M-V": [-29.3, -24.9, -22.4, -21.2], "PW6B95-D3(BJ)": [-28.3, -24.1, -21.7, -20.6], "PBE0-D3(BJ)": [-27.8, -23.7, -21.5, -20.5], "r²SCAN-D4": [-27.1, -23.3, -21.5, -20.6], "range": [2.2, 1.6, 0.9, 0.7]}, "ωB97M-V_log10_chance_per_collision": [-19.7, -15.3, -12.8, -11.7], "ωB97M-V_limited_at_300_°C_by": "a saddle", "ωB97M-V_tunnelling_factor_at_the_highest_saddle": [1.0, 1.0, 1.0, 1.0]}, "run_times": ["search over shapes, conformers and spins, with the learned potential OrbMol-v2, 4 runs (4 to 19 atoms): 13 to 161 s each on 4 vCPUs (AMD EPYC, Intel Xeon).", "ωB97X-D3(BJ) relaxations and vibrations, and single points in four functionals, in PySCF (19 atoms): 4,039 s on 16 vCPUs (AMD EPYC).", "ωB97X-D3(BJ) relaxations and vibrations, and single points in four functionals, in PySCF (4 atoms): 68 s on 4 vCPUs (AMD EPYC).", "ωB97X-D3(BJ) relaxations and vibrations, and single points in four functionals, in PySCF, 2 runs (10 to 13 atoms): 547 to 3,331 s each on 8 vCPUs (AMD EPYC, Intel Xeon).", "search for a reaction's path, with the learned potential OrbMol-v2 (23 atoms): 1,181 s on 16 vCPUs (AMD EPYC).", "ωB97X-D3(BJ) saddle search and vibrations, and single points in four functionals, in PySCF (23 atoms): 5,486 s on 32 vCPUs (AMD EPYC).", "ωB97X-D3(BJ) single points along a path, in PySCF (23 atoms): 4,322 s on 32 vCPUs (AMD EPYC).", "ωB97X-D3(BJ) relaxation of a complex, its vibrations, and single points in four functionals, in PySCF, 2 runs (23 atoms): 5,803 to 10,214 s each on 32 vCPUs (AMD EPYC)."]}